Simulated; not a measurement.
{"material": "amorphous Si₆₉Al₃₁ oxide", "family": "silicate, aluminate and oxynitride glasses", "design": {"Al": 31, "Mg": 0, "Sr": 0, "La": 0, "Y": 0, "Sc": 0, "Ta": 0, "Ti": 0, "nitrogen": 0}, "nominal_atomic_percent": {"Si": 24.25, "Al": 10.9, "O": 64.85}, "method": "One small cell of this glass, which a learned potential quenched from the melt. r²SCAN in the DFT code relaxed the atoms without spin, in a cell whose volume the potential had set, and HSE06 was run on the result. A gap lies between a cell's highest filled and lowest empty levels at Γ, so tail and defect states count. The formation energy is from the elements' crystals and O₂ and N₂ molecules, with no correction. The quench is many orders of magnitude faster than any real melt's, and the glass has no hydrogen or pores, so a deposited film may be denser or lighter. This composition may crystallise or unmix when it is really melted.", "check_against_measurements": "None of these values has been checked against measurements.", "atoms_in_the_cell": {"Al": 8, "O": 50, "Si": 19}, "shows_crystalline_order": false, "formation_energy_ev_per_atom": -2.958, "r2scan_gap_ev": 4.87, "hse06_gap_ev": 5.98, "relaxation": {"converged": true, "steps": 6, "energy_change_ev": -0.103, "largest_force_left_ev_per_angstrom": 0.019}, "structure_from_the_learned_potential": {"cubic_cell_side_angstrom": 10.38, "positions_angstrom": {"Al": [[4.324, 1.383, 6.901], [9.532, 8.291, 0.601], [8.956, 3.059, 9.306], [2.011, 1.215, 2.648], [8.559, 6.234, 9.572], [9.478, 7.009, 5.097], [9.699, 3.111, 2.047], [7.478, 8.519, 4.18]], "O": [[10.226, 8.584, 2.122], [5.778, 8.497, 4.299], [3.654, 5.003, 6.88], [5.258, 1.604, 0.888], [1.436, 0.424, 8.925], [1.341, 10.323, 3.642], [6.591, 5.76, 2.5], [8.828, 2.116, 3.13], [3.404, 8.297, 5.361], [8.318, 1.445, 8.515], [8.964, 9.596, 10.036], [0.376, 3.641, 5.129], [10.241, 7.006, 9.782], [1.691, 6.635, 6.355], [1.729, 8.577, 10.265], [2.567, 1.305, 6.735], [7.733, 9.62, 7.646], [9.491, 5.647, 6.111], [8.151, 10.023, 3.79], [9.153, 4.787, 2.34], [7.738, 7.122, 8.364], [8.305, 6.929, 0.906], [2.941, 3.692, 4.662], [3.824, 10.053, 10.068], [7.997, 1.556, 5.599], [10.278, 0.807, 6.806], [2.399, 6.393, 8.834], [2.256, 7.904, 2.827], [9.734, 2.69, 0.381], [5.146, 3.616, 2.421], [5.722, 7.982, 6.826], [8.501, 7.068, 3.57], [1.482, 9.198, 6.932], [8.278, 4.595, 9.402], [0.568, 8.085, 4.716], [5.179, 5.034, 4.675], [1.111, 2.853, 2.79], [3.972, 5.952, 2.507], [6.303, 1.485, 3.419], [4.852, 1.549, 8.57], [4.934, 2.812, 6.15], [3.672, 1.486, 2.98], [1.846, 6.143, 0.943], [8.169, 7.986, 5.8], [1.487, 5.442, 3.439], [6.46, 10.27, 9.85], [4.93, 10.348, 6.113], [9.316, 3.193, 7.315], [1.763, 0.613, 1.068], [1.09, 4.49, 7.571]], "Si": [[2.424, 6.349, 2.443], [1.404, 0.405, 7.317], [5.059, 0.733, 9.918], [8.156, 6.022, 2.305], [5.23, 5.08, 3.048], [4.938, 8.84, 5.631], [7.293, 8.111, 7.213], [7.824, 1.204, 3.949], [1.508, 7.009, 10.016], [4.206, 4.101, 5.617], [7.871, 10.279, 9.112], [5.089, 1.989, 2.463], [1.507, 3.911, 4.002], [10.253, 4.309, 6.503], [2.281, 5.594, 7.441], [8.917, 1.617, 6.893], [1.896, 8.128, 5.839], [0.978, 8.847, 3.197], [2.2, 10.149, 10.188]]}}, "structure_relaxed_by_dft": {"cubic_cell_side_angstrom": 10.38, "positions_angstrom": {"Al": [[4.349, 1.382, 6.874], [9.521, 8.311, 0.602], [8.979, 3.035, 9.322], [2.021, 1.2, 2.662], [8.573, 6.23, 9.566], [9.468, 7.009, 5.105], [9.696, 3.079, 2.041], [7.454, 8.509, 4.18]], "O": [[10.23, 8.584, 2.12], [5.761, 8.477, 4.272], [3.656, 4.976, 6.911], [5.218, 1.664, 0.892], [1.454, 0.456, 8.928], [1.338, 10.314, 3.673], [6.581, 5.754, 2.513], [8.84, 2.101, 3.155], [3.401, 8.287, 5.374], [8.335, 1.445, 8.502], [8.957, 9.607, 10.027], [0.376, 3.664, 5.108], [10.242, 7.027, 9.793], [1.688, 6.617, 6.351], [1.744, 8.598, 10.247], [2.587, 1.273, 6.707], [7.674, 9.624, 7.657], [9.482, 5.645, 6.12], [8.16, 9.994, 3.781], [9.131, 4.765, 2.281], [7.75, 7.129, 8.369], [8.291, 6.94, 0.903], [2.938, 3.734, 4.664], [3.822, 10.11, 10.079], [7.991, 1.524, 5.604], [10.305, 0.814, 6.792], [2.396, 6.396, 8.828], [2.271, 7.921, 2.822], [9.713, 2.599, 0.393], [5.141, 3.605, 2.516], [5.72, 7.967, 6.814], [8.495, 7.058, 3.571], [1.479, 9.183, 6.952], [8.357, 4.59, 9.398], [0.574, 8.066, 4.713], [5.16, 5.096, 4.703], [1.118, 2.851, 2.789], [3.964, 5.94, 2.499], [6.303, 1.438, 3.408], [4.858, 1.564, 8.549], [4.942, 2.813, 6.087], [3.673, 1.464, 3.015], [1.844, 6.161, 0.933], [8.159, 7.993, 5.806], [1.473, 5.445, 3.399], [6.468, 10.346, 9.893], [4.953, 10.337, 6.088], [9.336, 3.184, 7.297], [1.724, 0.572, 1.099], [1.083, 4.497, 7.567]], "Si": [[2.425, 6.361, 2.427], [1.425, 0.401, 7.318], [5.05, 0.79, 9.921], [8.151, 6.012, 2.296], [5.217, 5.089, 3.076], [4.937, 8.831, 5.618], [7.275, 8.106, 7.223], [7.817, 1.182, 3.943], [1.51, 7.034, 10.006], [4.216, 4.12, 5.619], [7.85, 10.289, 9.116], [5.08, 1.985, 2.483], [1.515, 3.922, 3.984], [10.26, 4.308, 6.493], [2.285, 5.586, 7.445], [8.932, 1.609, 6.878], [1.896, 8.121, 5.853], [0.987, 8.85, 3.193], [2.209, 10.173, 10.198]]}}, "run_times": ["a learned potential's quench at 7 K/ps in LAMMPS, 4 melts to a run, 4 runs (401 atoms): 3,141 to 5,844 s each on 4 vCPUs (AMD EPYC, Intel Xeon).", "a learned potential's quench of 6 small cells in LAMMPS (77 atoms): 320 s on 4 vCPUs (AMD EPYC).", "r²SCAN relaxation, 6 runs (77 to 82 atoms): 15 to 57 s each on 16 vCPUs (AMD EPYC, Intel Xeon).", "r²SCAN single point, 6 runs (77 to 82 atoms): 5 to 10 s each on 16 vCPUs (AMD EPYC, Intel Xeon).", "HSE06 single point, 6 runs (77 to 82 atoms): 10 to 32 s each on 16 vCPUs (AMD EPYC, Intel Xeon)."]}